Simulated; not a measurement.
{"formula": "BaPd6O12", "space_group": "C2/m", "property": "orbital make-up of the electronic states", "method": {"name": "r²SCAN, with Löwdin's projections of the states", "program": "our DFT code", "known_error": "In our tests on 61 crystals, our DFT code and VASP agreed within 0.05 eV on a centre and 1 point on a share nine times in ten, but another choice of orbitals often changes a share by 10 to 60% of itself, and typically moves a centre by 0.1 eV, or by 0.3 for an early metal's d and 0.7 for a metal's p."}, "notes": ["Our DFT code projects the states on free atoms' orbitals, made orthogonal by Löwdin's method, and our own script averages over energy, so counts and shares are approximate.", "A shell's centre is the mean energy of the middle 80% of its filled states, over all its element's atoms, and its marks are the means around their 10% and 90% points. Its count includes its share of the bonds, so a formally empty shell has one too.", "What a shell has below the lowest energy that is counted, as in the 2s bands of N, O and F, is left out, so its count can be short.", "Energies are from the Fermi level, and states are counted down to −12 eV, or −17 for Ba 5p. A shell may have gaps between its marks, so its centre is a mean and needn't be a level. Weight in a distant band can pull a mark far out, and the centre too.", "Densities of states are of both spins, and are converged to about 5%, except beside narrow peaks and in dips. Those at the Fermi level are averaged over about 0.1 eV, so beside a steep edge they take in its tail.", "The rest of the states lies in shells that aren't named, such as most elements' outer s, or in no orbital, as between the atoms. Most metals' empty p shells aren't projected on, so their neighbours' counts and shares take in part of that weight.", "The empty d shell of Ba is projected on for the shares, and not for the counts.", "The d shell of Ba is wide enough to take in part of the neighbours' states, so its weight at the Fermi level can be too high.", "These states are calculated without spin–orbit coupling, which would split Ba 5p.", "The remaining notes are on the crystal's structure and ground state.", "Without a U, r²SCAN can turn an insulating oxide or halide with moments into a metal.", "r²SCAN can give a metal moments that are too large, or that the real one lacks, and can choose the wrong order."], "caution": "The crystal's structure or ground state is in some doubt; see the notes after the results.", "structure": {"cell": {"a": 13.909, "b": 9.345, "c": 9.644, "beta": 131.49}, "sites": [["Ba", "4g", 0, 0.2165, 0], ["Pd", "4i", 0.1622, 0, 0.8166], ["Pd", "4i", 0.3588, 0, 0.5336], ["Pd", "8j", 0.1432, 0.1659, 0.4695], ["Pd", "8j", 0.1626, 0.3341, 0.8177], ["O", "4i", 0.1258, 0, 0.5806], ["O", "4i", 0.1616, 0, 0.345], ["O", "4i", 0.205, 0, 0.0651], ["O", "4i", 0.4534, 0, 0.2536], ["O", "8j", 0.0449, 0.1669, 0.745], ["O", "8j", 0.1314, 0.3334, 0.5855], ["O", "8j", 0.1614, 0.3308, 0.3476], ["O", "8j", 0.2109, 0.3328, 0.0727]], "relaxed_in": "r²SCAN", "starting_structure": "a guess, made by putting other elements into another crystal's structure, and relaxing or resizing it with learned potentials"}, "values": {"filled_shells": {"Ba 5p": {"electrons_per_atom": 5.9, "centre_eV": -12.59, "lower_mark_eV": -12.8, "upper_mark_eV": -12.0}, "Pd 4d": {"electrons_per_atom": 8.0, "centre_eV": -4.6, "lower_mark_eV": -7.5, "upper_mark_eV": -1.8}, "O 2p": {"electrons_per_atom": 4.8, "centre_eV": -4.55, "lower_mark_eV": -7.4, "upper_mark_eV": -1.8}}, "states_at_the_fermi_level_per_eV_per_atom": 0.34, "mean_states_per_eV_per_atom_in_ranges_from_the_fermi_level": {"−1.5 to 0 eV": 0.26, "−0.3 to 0 eV": 0.31, "0 to 0.3 eV": 0.49, "0 to 1.5 eV": 0.53}, "shares_at_the_fermi_level_percent": {"Pd 4d": 48, "O 2p": 42, "Ba 5d": 1, "the rest": 9}, "states_at_the_fermi_level_per_eV_per_atom_of_its_element": {"Ba 5d": 0.069, "Pd 4d": 0.52, "O 2p": 0.23}}, "ground_state": {"method": "r²SCAN", "program": "our DFT code", "energy_above_hull_meV_per_atom": 3, "magnetic_order": "ferromagnetic", "kind_of_order_is_decided_in_this_method": false}, "notes_on_the_results": {"notes": ["Within 1.5 eV of the Fermi level the density of states, per eV and atom and averaged over about 0.1 eV, is highest (0.80) at the upper end of that range. Unaveraged, it is under 0.002, as in a gap or a very light band, from about −0.83 to −0.43 eV.", "The remaining notes are on the crystal's structure and ground state.", "The magnetic order is undecided, since the lowest states are too close to rank with confidence.", "The ground state's Fermi level lies about 0.4 eV above a gap of about 0.4 eV, with 4 electrons between them for every 38 atoms."]}, "run_times": {"this_property": ["Our DFT code, r²SCAN single point with density of states, 2 runs (38 atoms, 6×6×6 k-mesh, 10×10×10 k-mesh for the density of states, spin-polarised): 10 min each on 16 vCPUs (AMD EPYC).", "Of these, the runs added for the analysis of the shells (methods run: r²SCAN) used 2.7 vCPU-hours.", "Of these, the runs added for the analysis of the Fermi level (methods run: r²SCAN) used 2.7 vCPU-hours.", "A calculation may also rest on runs that weren't added for it."]}}